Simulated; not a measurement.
{"formula": "Mn4Rh3Pt", "space_group": "R-3m", "property": "magnetic ground state among collinear orders", "method": {"name": "r²SCAN", "program": "dft", "known_error": "On metals of V to Ni other than oxides and halides in our tests, it told rightly whether a magnet has a net moment or is an antiferromagnet in 82 of 96, made strong magnets' net moments 14% too large on average, and gave moments to 13 of 22 that have no magnetic order. Its competing phases and elements may have used any of our builds. Put on one zero, their energies agreed within 0.13 meV per atom in nine of ten, but about one magnetic run in fifty ended in another state."}, "notes": ["The moments are spins alone, and a site's is that within a sphere whose radius is about 0.4 of its atom's shortest bond.", "A label such as Mn1 counts that element's sites, in the structure's order.", "The values with spin–orbit coupling rest on a further run, with no atom moved and the spins started along c. All the others leave it out.", "Plain r²SCAN's moments in the antiferromagnetic metals that we tested were about right where the measured ones are large, but 1 to 2 μB too high where those are about 2 μB or less. Plain r²SCAN also gives moments, small or large, to many metals that have no magnetic order.", "The magnetic orders were compared without spin–orbit coupling, which is strong on Rh, and can change which is lowest.", "r²SCAN's large moments on Mn made several metals' volumes over 5% too large in our tests."], "caution": "Some of these results are doubtful; see the notes after them.", "structure": {"cell": {"a": 4.323, "c": 21.18}, "sites": [["Mn", "6c", 0, 0, 0.1239], ["Mn", "6c", 0, 0, 0.3739], ["Rh", "3a", 0, 0, 0], ["Rh", "6c", 0, 0, 0.2492], ["Pt", "3b", 0, 0, 0.5]], "relaxed_in": "r²SCAN", "starting_structure": "a guess, made by putting other elements into another crystal's structure, and relaxing or resizing it with learned potentials"}, "values": {"magnetic_order": "antiferromagnetic", "kind_of_order_is_decided_in_this_method": true, "net_moment_μB_per_formula_unit": 0.0, "site_moments_μB": {"Mn1": [3.95, -3.95], "Mn2": [3.95, -3.95], "Rh1": [0.74, -0.74], "Rh2": [0.6, -0.6]}, "with_spin_orbit": {"sizes_of_spin_moments_μB": {"Mn": 3.94, "Rh": {"from": 0.59, "to": 0.73}}}, "without_it_on_the_same_k_points": {"sizes_of_spin_moments_μB": {"Mn": 3.95, "Rh": {"from": 0.59, "to": 0.73}}}, "list_of_orders": [{"order": "the ground state's order (spins opposed in none of the Mn2–Mn2 pairs at 3.02 Å, none of the Mn1–Mn2 pairs at 3.04 Å and all of the Mn1–Mn1 pairs at 3.07 Å)", "energy_meV_per_magnetic_atom": -27}, {"order": "spins opposed in all of the Mn2–Mn2 pairs at 3.02 Å, none of the Mn1–Mn2 pairs at 3.04 Å and none of the Mn1–Mn1 pairs at 3.07 Å", "energy_meV_per_magnetic_atom": -3.1}, {"order": "parallel spins", "energy_meV_per_magnetic_atom": 0}]}, "ground_state": {"method": "r²SCAN", "program": "dft", "energy_above_hull_meV_per_atom": 0}, "notes_on_the_results": {"notes": ["By their coarse meshes of k-points, the list's energies can be several meV off.", "Spins are parallel out to 3.06 Å, and opposed in all of the Mn1–Mn1 pairs at 3.08 Å and in none of the Mn1–Mn2 pairs at 4.28 Å.", "This is the lowest state found from 19 collinear starts. The list's distances and energies, per Mn, are from rougher runs with fewer k-points, on the structure relaxed from parallel spins. With the two compared states relaxed and with the full k-points, this state lies 27 meV per Mn below parallel spins. The list leaves out further states, from +16.9 up."]}}